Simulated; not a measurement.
{"formula": "TiNbTe4", "space_group": "C2/m", "property": "Bader charges", "method": {"name": "r²SCAN+rVV10, with Bader's analysis of the density", "program": "our DFT code", "known_error": "In our tests on over 100 crystals, our DFT code's and VASP's mean charges of an element differed by 0.01 e in the median, and by about 0.3 e at most, in perchlorates, where our DFT code's match a calculation with all the electrons."}, "notes": ["Sites are numbered by element in the order of the structure's list, and are given only where an element's atoms differ by 0.05 e or more.", "A Bader charge is not an oxidation state: in a salt it's usually smaller, and in an alloy it also counts how the atoms share the space.", "Our own script averages the atoms' charges, and gives any maximum of the density on a bond between two like atoms of a non-metal or metalloid to those atoms.", "Electrons between the atoms, as in an electride, count as an atom's unless the density has a maximum there.", "The values leave out spin–orbit coupling."], "structure": {"cell": {"a": 15.003, "b": 3.735, "c": 6.47, "beta": 115.59}, "sites": [["Ti", "2a", 0, 0, 0], ["Nb", "2d", 0, 0.5, 0.5], ["Te", "4i", 0.1307, 0, 0.8018], ["Te", "4i", 0.3707, 0, 0.7078]], "relaxed_in": "r²SCAN+rVV10", "starting_structure": "a guess, made by putting other elements into a structure that a learned potential had relaxed, and scaling its cell"}, "values": {"mean_charges_e": {"Ti": 1.45, "Nb": 1.27, "Te": -0.68}, "charges_of_unlike_sites_e": {"Te1": -0.65, "Te2": -0.71}, "mean_basin_volumes_Å3": {"Ti": 10.9, "Nb": 15.5, "Te": 34.2}}, "ground_state": {"method": "r²SCAN+rVV10", "program": "our DFT code", "energy_above_hull_meV_per_atom": 27, "magnetic_order": "none"}, "run_times": {"this_property": ["Our DFT code, r²SCAN+rVV10 single point with Bader charges (6 atoms, 588 k-points): 13 s on 16 vCPUs (Intel Xeon)."]}}